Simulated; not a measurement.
{"formula": "Sr2LaRuO6", "space_group": "C2/m", "property": "effective masses", "method": {"name": "r²SCAN without spin–orbit coupling or phonons, as the bare bands' conductivity masses, averaged over each edge's carriers at 300 K", "program": "The DFT code and BoltzTraP2 26.3.1", "known_error": "We have no test on magnets or on bands as narrow as its holes', whose masses depend strongly on the functional, and whose real carriers often hop as small polarons."}, "notes": ["A carrier's mass is the harmonic mean over directions.", "The distance to the next band is the least at one k-point, among the states within 0.1 eV of the edge.", "The masses are averaged over magnetic domains.", "The moments are held in their order, which a real crystal may have lost at 300 K. Another order, even of nearly the same energy, can halve or double a heavy mass.", "The remaining notes are on the crystal's structure and ground state.", "r²SCAN can choose the wrong magnetic order, or give one to a crystal that really has none."], "caution": "Some of these results are doubtful; see the notes after them.", "structure": {"cell": {"a": 10.075, "b": 5.885, "c": 5.99, "beta": 123.88}, "sites": [["Sr", "4i", 0.2434, 0, 0.7245], ["La", "2a", 0, 0, 0], ["Ru", "2d", 0, 0.5, 0.5], ["O", "4i", 0.2786, 0, 0.1803], ["O", "8j", 0.0572, 0.2672, 0.3345]], "relaxed_in": "r²SCAN", "starting_structure": "a guess, made by putting other elements into a structure that a learned potential had relaxed, and scaling its cell"}, "values": {"electron_mass_mₑ": 1.1, "electron_masses_by_direction_mₑ": {"at 2° from the normal to the bc plane": 0.77, "at 2° from c": 1.4, "along b": 1.4}, "electron_density_of_states_mass_mₑ": 2.3, "effective_density_of_conduction_states_at_300_K_per_cm3": 8.6e+19, "distance_to_the_next_conduction_band_of_its_spin_eV": 0.29, "hole_mass_mₑ": 4.5, "hole_masses_by_direction_mₑ": {"at 14° from the normal to the bc plane": 2.7, "along b": 6.6, "at 14° from c": 7.2}, "hole_density_of_states_mass_mₑ": 7.7, "effective_density_of_valence_states_at_300_K_per_cm3": 5.4e+20, "distance_to_the_next_valence_band_of_its_spin_eV": 0.06}, "ground_state": {"method": "r²SCAN", "program": "dft", "energy_above_hull_meV_per_atom": 36, "magnetic_order": "antiferromagnetic"}, "notes_on_the_results": {"notes": ["The gap of these bands, 1.24 eV, is well under HSE06's, 2.53, so their edges may be other states than the real ones, or have other shapes.", "The magnetic cell is twice as large as the crystal's primitive cell. That folds the bands, so the next band can be the same one, brought from another wavevector.", "The remaining notes are on the crystal's structure and ground state.", "Another structure of this formula, one built by analogy with a form of Sr₂GdRuO₆, in space group P2_1/c, lies 11 meV per atom below the crystal.", "Without a U, the gap in r²SCAN of a compound with moments on an open d shell can be several times too narrow.", "The ground state leaves out spin–orbit coupling, which is strong on Ru, and can change or remove the moments, and with them the order and any gap."]}, "run_times": {"this_property": ["r²SCAN single point with band energies, 6 runs (20 atoms, 140 k-points, spin-polarised): from 14 s (bands at 1 k-point) to 65 s (bands at 307 k-points) on 16 vCPUs (AMD EPYC), summing to 4.7 min.", "BoltzTraP2, band interpolation and Boltzmann transport (20 atoms, 12 bands, 630 irreducible k-points): 11 s on 4 vCPUs (AMD EPYC).", "Together these used 76 vCPU-minutes."]}}